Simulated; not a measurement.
{"reaction": "Ga(CH3)3 + SiF4 → Ga(CH3)2F + SiF3CH3", "what": "Exchange of ligands in the gas: CH3 on Ga changes places with F on the Si of SiF4.", "about": "One reaction of two uncharged molecules in the gas. The first is a precursor for atomic layer or chemical vapour deposition, a fragment of one or the product of its earlier exchanges, and the other a co-reactant, etchant, by-product or radical that it may meet. Such reactions run where doses overlap, and are only analogues of those on a surface. The reaction was listed by rule, so the same pair may react faster in another way, and its molecules may never have been made. Each is taken as a monomer, though some, such as BH3 and many of Al's, dimerise. Formulas show which atoms are joined, and no multiple bonds.", "method": {"program": "PySCF 2.15.1, in Gaussian basis sets with density fitting. Elements beyond Kr have scalar-relativistic core potentials, and lighter ones no relativity.", "search": "The learned potential OrbMol-v2 searched each molecule's shapes, conformers and spins. It sought the path from random guesses with the bonds half made, and by drawing the free molecules together, and followed each saddle down on both sides. Isomers of one complex are taken to interconvert freely.", "structures": "The lowest few forms of each molecule and the lowest path's saddles were relaxed in ωB97X-D3(BJ), in def2-TZVP with def2-SVP on C and H. So were that path's intermediates, and the reactants' complex and the deepest one where the potential binds them by over 34 kJ/mol, in one whole spin. That functional also gave the harmonic vibrations (by finite differences), the dipoles, the Mayer bond orders and the Hirshfeld charges, whose free atoms are spherical, spin-restricted Hartree–Fock ones.", "energies": "Single points on those structures in def2-TZVPD, with no counterpoise correction. ωB97M-V is the main method, and each molecule has the spin that is lowest in it. Open shells are unrestricted, and so is a singlet saddle, pair's complex or molecule with a partly filled d shell, where ωB97X-D3(BJ) finds that lower. Those states were tested for stability only in that functional, from which the others start. The d⁰ molecules of Cr, Ru and Os were tested too, unless a doubt says otherwise, but are taken as open shells only where all four functionals prefer that by 8 kJ/mol or more, since exact exchange favours it. Other singlet molecules are restricted and untested. r²SCAN has no exact exchange, and usually puts barriers too low. Spin–orbit coupling is left out, but for the levels of free O, OH and halogen atoms, which are from separate first-order PBE0 runs in our DFT code.", "CCSD(T)": "On restricted Hartree–Fock orbitals with a frozen core, in def2-TZVPP, plus MP2's change on going to def2-QZVPP. It isn't extrapolated to a complete basis. Transition metals' outer s and p shells, and the d shells of Ga to Br and In to I, are correlated in these valence bases with no counterpoise correction, which overbinds their saddles and complexes (by up to 26 kJ/mol, or 39%, in a few tests in MP2).", "thermal_terms": "Ideal gases at 1 bar, of rigid rotors with unscaled harmonic vibrations, each in one conformer. The entropy of modes under about 100 cm⁻¹ is damped by Grimme's formula. All the methods share these terms.", "rates": "Transition-state theory from the free reactants over each saddle, with Eckart's tunnelling. That is in series with their meeting, as hard spheres 5 Å across, and with the products' parting, by detailed balance with such a meeting (or for a single product, with its falling apart at kT/h). They're forward rates, in the limit of high pressure, with any complex in a steady state. An error of 10 kJ/mol changes one eightfold at 300 °C. The shared entropies' error can be tenfold too, and isn't in the spread."}, "known_errors": ["Against measurements on small molecules, ωB97M-V missed three of our five marks. Its reaction enthalpies are off by 7 kJ/mol on average (8%) in 27 cases with no transition metal, which passed, and by 20 (24%) in 14 with one, which missed. Its 16 rates of abstraction are off threefold on average, which passed. Its 12 other rates are off twentyfold, and their changes between like cases by 106%, which missed. The worst are its only two of transition metals: Ti(NMe2)4 with NH3 is ten million times too slow, for no known reason, and Fe(CO)4 with H2, which changes spin, 20,000 times too fast. Its 20 activation energies are off by 7 kJ/mol (42%), which missed. In that order CCSD(T), which lacks that Ti case, is off by 6%, 16%, elevenfold, eightfold and 21%. Four more cases have no calculated rate. Nearly all the rates are of silanes and germanes, and none is of Mo, W, Ru, Rh or Ir, nor of an exchange between centres, a silylation, an addition to an oxo or a transfer of O.", "In 47 random cases with a rate, most of them small, a separate search from other random starts gave one over ten times higher in 1 (2%), by 300,000 times, and over ten times lower in 2.", "DFT refines only the potential's lowest saddle for a stage, unless that fails. "], "molecules": {"Ga(CH3)3": {"spin": "singlet", "reacting_bonds": ["Ga–C 1.97 Å, order 1.03"], "charges_e": ["Ga +0.52"], "dipole_D": 0.0, "symmetry_number": 6}, "SiF4": {"spin": "singlet", "reacting_bonds": ["Si–F 1.57 Å, order 1.20"], "charges_e": ["Si +0.69"], "dipole_D": 0.0, "symmetry_number": 12}, "Ga(CH3)2F": {"spin": "singlet", "reacting_bonds": ["Ga–F 1.78 Å, order 0.93"], "charges_e": ["Ga +0.59"], "dipole_D": 2.86, "symmetry_number": 2}, "SiF3CH3": {"spin": "singlet", "reacting_bonds": ["Si–C 1.83 Å, order 1.18"], "charges_e": ["Si +0.59"], "dipole_D": 2.43, "symmetry_number": 3}}, "reaction_enthalpy_at_298_K_kJ_mol": {"ωB97M-V": -2.7, "PW6B95-D3(BJ)": -4.8, "PBE0-D3(BJ)": -4.8, "r²SCAN-D4": -3.3, "CCSD(T)": 10.1, "range": "14.9 kJ/mol, of values near zero", "signs": "differ"}, "of_which_zero_point_kJ_mol": 1.8, "reaction_entropy_at_298_K_J_mol_K": 19.0, "ωB97M-V_reaction_free_energy_at_1_bar_kJ_mol": {"100 °C": -10.0, "200 °C": -12.3, "300 °C": -14.7, "400 °C": -17.1}, "paths": [{"whole_spin": "singlet", "tries": 128, "path": "The lowest found. A lower one may exist.", "stages": [{"saddle_between": "the reactants' complex and the products' complex, by descents in DFT", "imaginary_mode_cm-1": "52i", "enthalpy_over_the_free_reactants_at_298_K_kJ_mol": {"ωB97M-V": 65.1, "PW6B95-D3(BJ)": 63.7, "PBE0-D3(BJ)": 66.6, "r²SCAN-D4": 60.9, "CCSD(T)": 83.4, "range": "22.5 kJ/mol, 33% of their mean size", "signs": "agree"}, "of_which_zero_point_kJ_mol": 7.6, "entropy_at_298_K_J_mol_K": -173.7, "parting": ["Ga–C 2.39 Å, order 0.27", "Si–F 1.79 Å, order 0.65"], "forming": ["Ga–F 1.95 Å, order 0.45", "Si–C 1.97 Å, order 0.98"], "charge_on_the_first_reactants_atoms_e": 0.32, "structure_Å": "Ga 0.00 0.00 0.00; C 0.07 -1.68 -0.97; H 1.10 -2.07 -1.00; H -0.27 -1.54 -2.00; H -0.56 -2.44 -0.48; C -2.27 0.64 -0.41; H -1.99 0.23 0.59; H -3.27 1.02 -0.17; H -2.41 -0.19 -1.12; C 0.59 0.82 1.66; H 1.69 0.94 1.65; H 0.13 1.81 1.77; H 0.32 0.20 2.53; F -1.70 3.09 0.19; Si -1.51 2.28 -1.20; F 0.06 1.42 -1.33; F -2.68 2.23 -2.30; F -0.73 3.49 -1.95"}], "lowest_complexes_found": [{"what": "the products' complex", "enthalpy_over_the_free_reactants_at_298_K_kJ_mol": {"ωB97M-V": -39.6, "PW6B95-D3(BJ)": -38.5, "PBE0-D3(BJ)": -35.7, "r²SCAN-D4": -41.4, "range": "5.7 kJ/mol, 15% of their mean size", "signs": "agree"}, "entropy_at_298_K_J_mol_K": -131.3, "parting": ["Ga–C 4.17 Å, order 0.00", "Si–F 2.91 Å, order 0.06"], "forming": ["Ga–F 1.81 Å, order 0.80", "Si–C 1.82 Å, order 1.20"], "charge_on_the_first_reactants_atoms_e": 0.24}]}], "rates": {"°C": [100, 200, 300, 400], "log10_rate_constant_cm3_per_molecule_and_s": {"ωB97M-V": [-24.6, -22.5, -21.0, -20.0], "PW6B95-D3(BJ)": [-24.4, -22.3, -20.9, -19.9], "PBE0-D3(BJ)": [-24.8, -22.6, -21.2, -20.1], "r²SCAN-D4": [-24.0, -22.0, -20.7, -19.7], "CCSD(T)": [-27.2, -24.5, -22.7, -21.4], "range": [3.2, 2.5, 2.0, 1.7]}, "ωB97M-V_log10_chance_per_collision": [-15.1, -13.0, -11.6, -10.6], "ωB97M-V_limited_at_300_°C_by": "a saddle", "ωB97M-V_tunnelling_factor_at_the_highest_saddle": [1.0, 1.0, 1.0, 1.0]}, "run_times": ["search over shapes, conformers and spins, with the learned potential OrbMol-v2, 4 runs (5 to 13 atoms): 18 to 21 s each on 4 vCPUs (AMD EPYC, Intel Xeon).", "ωB97X-D3(BJ) relaxations and vibrations, and single points in four functionals, in PySCF, 2 runs (10 to 13 atoms): 203 to 341 s each on 4 vCPUs (AMD EPYC, Intel Xeon).", "ωB97X-D3(BJ) relaxations and vibrations, and single points in four functionals, in PySCF, 2 runs (5 to 8 atoms): 58 to 91 s each on 8 vCPUs (AMD EPYC).", "search for a reaction's path, with the learned potential OrbMol-v2, 2 runs (18 atoms): 568 to 677 s each on 16 vCPUs (AMD EPYC).", "ωB97X-D3(BJ) saddle search and vibrations, and single points in four functionals, in PySCF (18 atoms): 5,786 s on 8 vCPUs (AMD EPYC).", "ωB97X-D3(BJ) relaxation of a complex, its vibrations, and single points in four functionals, in PySCF (18 atoms): 1,073 s on 8 vCPUs (AMD EPYC).", "CCSD(T) in a triple-zeta basis, and MP2 in that and a quadruple-zeta one, in PySCF (18 atoms): 6,146 s on 32 vCPUs (Intel Xeon).", "CCSD(T) in a triple-zeta basis, and MP2 in that and a quadruple-zeta one, in PySCF, 4 runs (5 to 13 atoms): 86 to 567 s each on 8 vCPUs (AMD EPYC, Intel Xeon)."]}